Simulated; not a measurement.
{"material": "R-3 MgPSe₃(0001) on F-43m ScPdSb(110)", "family": "junctions of semiconductors and insulators", "design": {"substrate": "ScPdSb", "film": "MgPSe3", "fit": 1}, "method": "One abrupt interface between two stoichiometric slabs in vacuum, at 0 K, with the film strained to the substrate. Indices are on the axes of each space group's standard setting. Each crystal was relaxed beforehand in r²SCAN+rVV10 in VASP. The learned potential PET-MAD ranked its faces and endings, and with D3 chose the arrangement, and but for magnetic metals and some other magnets set the film's thinning and inner displacements and each slab's far face, which DFT holds as they are. r²SCAN+rVV10 in our DFT code (PAW, 480 eV, dipole correction) relaxed up to 6 Å on each side of the interface, and the same atoms of each slab alone, for up to three pairs of endings. The values are those of the pair with the highest work of separation less the cost of its two cuts, which is the potential's less what the bare slabs gain in DFT. Band edges are those of the unstrained bulk crystals in HSE06, plus any spin–orbit shift from r²SCAN in VASP, lined up by the atoms' potentials in each slab's middle, and followed to the interface along any field there.", "check_against_measurements": {"summary": "The valence offsets were compared with published measurements on 103 pairs, whatever face was measured, and the conduction offsets on 40, many of them derived from measured gaps. They were 0.91 and 0.93 eV off (root mean square). Half of the valence offsets were within 0.38 eV, but 19 missed by over 1 eV, and the worst by 3.9 eV. Sorted afterwards, those with a face that is said to be made neutral by a partly filled plane, or with a warning of a field, did no better than predicting no change, and those with a gap of over 6 eV were about 1.2 eV off. The work and the dipole are unchecked. About a fifth of the library was added after this comparison: most of its magnets, ordered alloys and semimetals, every crystal of over 24 atoms, and those with Pr, Nd or a noble gas.", "properties": {"valence offset": {"bar": "missed, with a mean error in a change of 0.92 eV, against a bar of 0.35 and 1.76 for predicting no change", "least_change_taken_as_resolved": "0.95 eV"}, "conduction offset": {"bar": "missed, with a mean error in a change of 0.70 eV, against a bar of 0.35 and 1.42 for predicting no change", "least_change_taken_as_resolved": "0.95 eV"}}}, "known_limit": "Our DFT code often warns that a k-mesh, which is shifted off Γ, lacks the crystal's symmetry. For 107 bulk crystals with that warning, the HSE06 gaps were within 0.1 eV of VASP's. Its effect on the slabs is untested.", "warnings": ["Nothing tests how far the two crystals would react in time, or whether this interface could be grown. Other faces, endings or oxygen contents can give very different values."], "caution": "Some of these results are doubtful; see the notes after them.", "substrate": {"formula": "ScPdSb", "space_group": "F-43m", "lattice_lengths_A": [6.328, 6.328, 6.328], "face": "(110)", "cells_in_the_ending": 1, "outer_planes_before_relaxing": "ScPdSb, ScPdSb at 2.2 Å", "on_the_relaxed_bare_face": "each element's outermost atom lies at a depth of 0.0 Å for Sb, 0.3 Å for Sc and 0.3 Å for Pd", "hse06_gap_eV": 0.4, "r2scan_rvv10_gap_without_spin_orbit_coupling_eV": 0.33, "spin_orbit_coupling_included": true, "bare_ionisation_energy_eV": 3.99, "bare_electron_affinity_eV": 3.59}, "film": {"formula": "MgPSe3", "space_group": "R-3", "lattice_lengths_A": [6.392, 6.392, 20.19], "face": "(0001)", "cells_in_the_ending": 1, "outer_planes_before_relaxing": "Se₃, P at 0.6 Å, Mg₂ at 1.7 Å, P at 2.8 Å", "on_the_relaxed_bare_face": "each element's outermost atom lies at a depth of 0.0 Å for Se, 0.6 Å for P and 1.7 Å for Mg", "note": "The lattice lengths are the unstrained crystal's, and the bare levels the strained film's.", "hse06_gap_eV": 3.0, "r2scan_rvv10_gap_without_spin_orbit_coupling_eV": 2.45, "spin_orbit_coupling_included": true, "bare_ionisation_energy_eV": 6.6, "bare_electron_affinity_eV": 3.6}, "fit": "4 cells of MgPSe₃(0001) on 5 of ScPdSb(110), with [1-210] along [001], in 141.6 Å² and 270 atoms; the film is strained by +1.0% and −1.0% in the plane and +0.3% along its normal", "values": {"valence_offset_eV": -1.95, "conduction_offset_eV": 0.65, "work_of_separation_J_per_m2": 0.64, "shortest_distance_across_A": 2.56, "interface_dipole_eV": 0.67, "alignment": "straddling (type I), with the lower conduction edge in ScPdSb and the higher valence edge in ScPdSb"}, "standard_errors": {}, "definitions": {"valence_offset_eV": "The film's valence edge less the substrate's.", "conduction_offset_eV": "The film's conduction edge less the substrate's.", "work_of_separation_J_per_m2": "The energy to part the interface into two relaxed slabs, with the film still strained.", "shortest_distance_across_A": "The shortest distance between an atom of the substrate and one of the film.", "interface_dipole_eV": "How far joining raises the film's levels against the substrate's, from where a common vacuum level puts them."}, "search": ["the learned potential PET-MAD, with D3's dispersion, relaxed 32 placings, and has a work of separation of 0.66 J/m² for this one", "ScPdSb ends, before relaxing and in one cell of its face, in ScPdSb, ScPdSb at 2.2 Å", "MgPSe₃ ends, before relaxing and in one cell of its face, in Se₃, P at 0.6 Å, Mg₂ at 1.7 Å, P at 2.8 Å"], "other_endings": [], "bonding": "shortest distance across 2.56 Å (Se–Pd, the film's atom first); contacts within 1.17 times their covalent radii and 0.7 Å of both atoms' shortest: Se–Pd 2.1 per nm² at 2.56–2.70 Å, Se–Sc 4.9 per nm² at 2.60–3.29 Å, Se–Sb 1.4 per nm² at 2.61–2.62 Å", "structure": {"cell_A": [[0.0, 6.328, 0.0], [-22.373, 0.0, 0.0], [0.0, 0.0, 53.76]], "symbols": "Sc Pd Sb Sc Pd Sb Sc Pd Sb Sc Pd Sb Sc Pd Sb Sc Pd Sb Sc Pd Sb Sc Pd Sb Sc Pd Sb Sc Pd Sb Sc Pd Sb Sc Pd Sb Sc Pd Sb Sc Pd Sb Sc Pd Sb Sc Pd Sb Sc Pd Sb Sc Pd Sb Sc Pd Sb Sc Pd Sb Sc Pd Sb Sc Pd Sb Sc Pd Sb Sc Pd Sb Sc Pd Sb Sc Pd Sb Sc Pd Sb Sc Pd Sb Sc Pd Sb Sc Pd Sb Sc Pd Sb Sc Pd Sb Sc Pd Sb Sc Pd Sb Sc Pd Sb Sc Pd Sb Sc Pd Sb Sc Pd Sb Sc Pd Sb Sc Pd Sb Sc Pd Sb Sc Pd Sb Sc Pd Sb Sc Pd Sb Sc Pd Sb Sc Pd Sb Sc Pd Sb Sc Pd Sb Sc Pd Sb Sc Pd Sb Se Se Se P Mg Mg P Se Se Se Se Se Se P Mg Mg P Se Se Se Se Se Se P Mg Mg P Se Se Se Se Se Se P Mg Mg P Se Se Se Se Se Se P Mg Mg P Se Se Se Se Se Se P Mg Mg P Se Se Se Se Se Se P Mg Mg P Se Se Se Se Se Se P Mg Mg P Se Se Se Se Se Se P Mg Mg P Se Se Se Se Se Se P Mg Mg P Se Se Se Se Se Se P Mg Mg P Se Se Se Se Se Se P Mg Mg P Se Se Se", "substrate_atoms": 150, "positions_from_the_learned_potential_A": [[-15.66, 3.11, 7.24], [-17.89, 1.5, 7.22], [-15.65, 6.23, 6.95], [-17.9, 6.32, 9.31], [-15.66, 4.74, 9.37], [-17.9, 3.17, 9.34], [-15.66, 3.16, 11.58], [-17.9, 1.58, 11.58], [-15.66, 0.0, 11.58], [-17.9, 0.0, 13.82], [-15.66, 4.75, 13.82], [-17.9, 3.16, 13.82], [-15.66, 3.16, 16.05], [-17.9, 1.58, 16.05], [-15.66, 0.0, 16.05], [-17.9, 0.0, 18.29], [-15.66, 4.75, 18.29], [-17.9, 3.16, 18.29], [-15.66, 3.16, 20.53], [-17.9, 1.58, 20.53], [-15.66, 0.0, 20.53], [-17.9, 6.32, 22.75], [-15.67, 4.76, 22.78], [-17.9, 3.16, 22.75], [-15.67, 3.19, 25.0], [-17.89, 1.57, 24.96], [-15.66, 0.03, 25.05], [-17.86, 0.16, 27.33], [-15.61, 4.82, 27.25], [-17.88, 3.21, 27.13], [-11.18, 3.11, 7.24], [-13.42, 1.5, 7.22], [-11.18, 6.23, 6.95], [-13.42, 6.32, 9.31], [-11.19, 4.74, 9.37], [-13.42, 3.17, 9.34], [-11.19, 3.16, 11.58], [-13.42, 1.58, 11.58], [-11.19, 0.0, 11.58], [-13.42, 0.0, 13.82], [-11.19, 4.75, 13.82], [-13.42, 3.16, 13.82], [-11.19, 3.16, 16.05], [-13.42, 1.58, 16.05], [-11.19, 0.0, 16.05], [-13.42, 0.0, 18.29], [-11.19, 4.75, 18.29], [-13.42, 3.16, 18.29], [-11.19, 3.16, 20.53], [-13.42, 1.58, 20.53], [-11.19, 0.0, 20.53], [-13.43, 6.31, 22.74], [-11.19, 4.76, 22.76], [-13.43, 3.17, 22.73], [-11.18, 3.21, 24.95], [-13.43, 1.55, 24.91], [-11.18, 0.05, 24.99], [-13.4, 0.23, 27.35], [-11.2, 4.95, 27.22], [-13.37, 3.28, 26.98], [-6.71, 3.11, 7.24], [-8.94, 1.5, 7.22], [-6.7, 6.23, 6.95], [-8.95, 6.32, 9.31], [-6.71, 4.74, 9.37], [-8.95, 3.17, 9.34], [-6.71, 3.16, 11.58], [-8.95, 1.58, 11.58], [-6.71, 0.0, 11.58], [-8.95, 0.0, 13.82], [-6.71, 4.75, 13.82], [-8.95, 3.16, 13.82], [-6.71, 3.16, 16.05], [-8.95, 1.58, 16.05], [-6.71, 0.0, 16.05], [-8.95, 0.0, 18.29], [-6.71, 4.75, 18.29], [-8.95, 3.16, 18.29], [-6.71, 3.16, 20.53], [-8.95, 1.58, 20.53], [-6.71, 0.0, 20.53], [-8.94, 6.32, 22.75], [-6.71, 4.75, 22.76], [-8.95, 3.16, 22.73], [-6.7, 3.17, 24.96], [-8.93, 1.57, 24.93], [-6.71, 0.01, 25.02], [-8.92, 0.16, 27.34], [-6.71, 4.76, 27.2], [-8.99, 3.31, 27.0], [-2.23, 3.11, 7.24], [-4.47, 1.5, 7.22], [-2.23, 6.23, 6.95], [-4.47, 6.32, 9.31], [-2.24, 4.74, 9.37], [-4.47, 3.17, 9.34], [-2.24, 3.16, 11.58], [-4.47, 1.58, 11.58], [-2.24, 0.0, 11.58], [-4.47, 0.0, 13.82], [-2.24, 4.75, 13.82], [-4.47, 3.16, 13.82], [-2.24, 3.16, 16.05], [-4.47, 1.58, 16.05], [-2.24, 0.0, 16.05], [-4.47, 0.0, 18.29], [-2.24, 4.75, 18.29], [-4.47, 3.16, 18.29], [-2.24, 3.16, 20.53], [-4.47, 1.58, 20.53], [-2.24, 0.0, 20.53], [-4.47, 6.3, 22.73], [-2.23, 4.75, 22.78], [-4.46, 3.16, 22.73], [-2.22, 3.19, 25.02], [-4.47, 1.54, 24.89], [-2.23, 0.02, 25.05], [-4.5, 0.14, 27.23], [-2.29, 4.81, 27.26], [-4.47, 3.17, 27.05], [-20.13, 3.11, 7.24], [-22.37, 1.5, 7.22], [-20.13, 6.23, 6.95], [-22.37, 6.32, 9.31], [-20.14, 4.74, 9.37], [-22.37, 3.17, 9.34], [-20.14, 3.16, 11.58], [0.0, 1.58, 11.58], [-20.14, 0.0, 11.58], [-22.37, 0.0, 13.82], [-20.14, 4.75, 13.82], [0.0, 3.16, 13.82], [-20.14, 3.16, 16.05], [0.0, 1.58, 16.05], [-20.14, 0.0, 16.05], [0.0, 0.0, 18.29], [-20.14, 4.75, 18.29], [-22.37, 3.16, 18.29], [-20.14, 3.16, 20.53], [-22.37, 1.58, 20.53], [-20.14, 0.0, 20.53], [-22.37, 6.32, 22.76], [-20.14, 4.76, 22.79], [-22.37, 3.15, 22.76], [-20.14, 3.2, 25.03], [-0.01, 1.56, 24.98], [-20.13, 0.07, 25.03], [-0.04, 0.14, 27.38], [-20.13, 4.83, 27.15], [-0.01, 3.21, 27.15], [-10.94, 0.17, 46.81], [-14.61, 0.18, 46.81], [-12.78, 3.35, 46.81], [-12.78, 5.46, 46.21], [-10.91, 2.3, 45.1], [-14.64, 2.3, 45.08], [-12.78, 5.47, 43.99], [-14.62, 4.43, 43.39], [-10.95, 4.42, 43.38], [-12.77, 1.24, 43.38], [-12.79, 3.37, 40.1], [-10.87, 0.23, 40.1], [-9.05, 3.39, 40.1], [-14.63, 2.33, 39.5], [-12.77, 5.5, 38.4], [-10.9, 2.34, 38.37], [-9.04, 5.5, 37.28], [-10.88, 4.47, 36.68], [-12.81, 1.28, 36.67], [-14.62, 4.44, 36.68], [-9.1, 3.37, 32.82], [-12.69, 3.41, 33.04], [-10.87, 0.35, 32.94], [-10.94, 2.38, 32.08], [-9.0, 5.53, 31.34], [-12.88, 5.61, 31.58], [-11.14, 2.38, 29.78], [-13.24, 1.32, 29.91], [-8.49, 1.07, 29.7], [-11.18, 4.71, 29.73], [-5.35, 3.34, 46.81], [-9.02, 3.34, 46.81], [-7.19, 0.19, 46.81], [-7.18, 2.29, 46.21], [-5.32, 5.46, 45.1], [-9.05, 5.46, 45.08], [-7.18, 2.3, 43.99], [-9.03, 1.27, 43.39], [-5.35, 1.25, 43.38], [-7.18, 4.41, 43.38], [-7.2, 0.2, 40.1], [-5.28, 3.4, 40.1], [-3.46, 0.23, 40.1], [-9.04, 5.5, 39.5], [-7.18, 2.33, 38.4], [-5.31, 5.5, 38.37], [-3.45, 2.34, 37.28], [-5.29, 1.31, 36.68], [-7.21, 4.44, 36.67], [-9.03, 1.28, 36.68], [-3.49, 0.22, 33.42], [-7.11, 0.15, 33.19], [-5.28, 3.31, 33.24], [-5.25, 5.44, 32.7], [-3.31, 2.33, 31.68], [-7.06, 2.23, 31.45], [-5.05, 5.43, 30.52], [-6.81, 4.36, 29.73], [-3.09, 4.52, 29.98], [-4.94, 1.19, 29.76], [-22.13, 0.17, 46.81], [-3.42, 0.18, 46.81], [-1.6, 3.35, 46.81], [-1.59, 5.46, 46.21], [-22.1, 2.3, 45.1], [-3.46, 2.3, 45.08], [-1.59, 5.47, 43.99], [-3.43, 4.43, 43.39], [-22.13, 4.42, 43.38], [-1.58, 1.24, 43.38], [-1.61, 3.37, 40.1], [-22.05, 0.23, 40.1], [-20.24, 3.39, 40.1], [-3.45, 2.33, 39.5], [-1.58, 5.5, 38.4], [-22.09, 2.34, 38.37], [-20.23, 5.5, 37.28], [-22.07, 4.47, 36.68], [-1.62, 1.28, 36.67], [-3.43, 4.44, 36.68], [-20.25, 3.41, 33.55], [-1.58, 3.39, 33.48], [-22.1, 0.32, 33.58], [-22.09, 2.4, 32.9], [-20.24, 5.64, 32.02], [-1.51, 5.57, 31.92], [-22.04, 2.42, 30.68], [-1.42, 1.26, 30.02], [-20.25, 1.33, 30.07], [-22.0, 4.59, 30.26], [-16.53, 3.34, 46.81], [-20.2, 3.34, 46.81], [-18.37, 0.19, 46.81], [-18.37, 2.29, 46.21], [-16.51, 5.46, 45.1], [-20.24, 5.46, 45.08], [-18.37, 2.3, 43.99], [-20.21, 1.27, 43.39], [-16.54, 1.25, 43.38], [-18.36, 4.41, 43.38], [-18.38, 0.2, 40.1], [-16.46, 3.4, 40.1], [-14.65, 0.23, 40.1], [-20.23, 5.5, 39.5], [-18.36, 2.33, 38.4], [-16.5, 5.5, 38.37], [-14.63, 2.34, 37.28], [-16.48, 1.31, 36.68], [-18.4, 4.44, 36.67], [-20.21, 1.28, 36.68], [-14.68, 0.32, 33.35], [-18.3, 0.37, 33.54], [-16.54, 3.48, 33.38], [-16.53, 5.61, 32.85], [-14.77, 2.47, 31.65], [-18.46, 2.44, 31.78], [-16.71, 5.64, 30.66], [-18.6, 4.65, 30.16], [-14.97, 4.59, 29.79], [-16.81, 1.36, 29.84]], "relaxed_positions_A": [[-15.66, 3.11, 7.24], [-17.89, 1.5, 7.22], [-15.65, 6.23, 6.95], [-17.9, 6.32, 9.31], [-15.66, 4.74, 9.37], [-17.9, 3.17, 9.34], [-15.66, 3.16, 11.58], [-17.9, 1.58, 11.58], [-15.66, 0.0, 11.58], [-17.9, 0.0, 13.82], [-15.66, 4.75, 13.82], [-17.9, 3.16, 13.82], [-15.66, 3.16, 16.05], [-17.9, 1.58, 16.05], [-15.66, 0.0, 16.05], [-17.9, 0.0, 18.29], [-15.66, 4.75, 18.29], [-17.9, 3.16, 18.29], [-15.66, 3.16, 20.53], [-17.9, 1.58, 20.53], [-15.66, 0.0, 20.53], [-17.89, 6.31, 22.78], [-15.65, 4.75, 22.77], [-17.89, 3.14, 22.78], [-15.59, 3.18, 25.01], [-17.87, 1.53, 25.0], [-15.61, 0.01, 25.04], [-17.84, -0.05, 27.32], [-15.56, 4.8, 27.22], [-17.83, 3.25, 27.06], [-11.18, 3.11, 7.24], [-13.42, 1.5, 7.22], [-11.18, 6.23, 6.95], [-13.42, 6.32, 9.31], [-11.19, 4.74, 9.37], [-13.42, 3.17, 9.34], [-11.19, 3.16, 11.58], [-13.42, 1.58, 11.58], [-11.19, 0.0, 11.58], [-13.42, 0.0, 13.82], [-11.19, 4.75, 13.82], [-13.42, 3.16, 13.82], [-11.19, 3.16, 16.05], [-13.42, 1.58, 16.05], [-11.19, 0.0, 16.05], [-13.42, 0.0, 18.29], [-11.19, 4.75, 18.29], [-13.42, 3.16, 18.29], [-11.19, 3.16, 20.53], [-13.42, 1.58, 20.53], [-11.19, 0.0, 20.53], [-13.41, 6.3, 22.76], [-11.18, 4.76, 22.75], [-13.41, 3.16, 22.74], [-11.16, 3.2, 24.99], [-13.4, 1.54, 24.92], [-11.17, 0.02, 25.02], [-13.39, 0.19, 27.45], [-11.15, 4.93, 27.26], [-13.32, 3.24, 27.02], [-6.71, 3.11, 7.24], [-8.94, 1.5, 7.22], [-6.7, 6.23, 6.95], [-8.95, 6.32, 9.31], [-6.71, 4.74, 9.37], [-8.95, 3.17, 9.34], [-6.71, 3.16, 11.58], [-8.95, 1.58, 11.58], [-6.71, 0.0, 11.58], [-8.95, 0.0, 13.82], [-6.71, 4.75, 13.82], [-8.95, 3.16, 13.82], [-6.71, 3.16, 16.05], [-8.95, 1.58, 16.05], [-6.71, 0.0, 16.05], [-8.95, 0.0, 18.29], [-6.71, 4.75, 18.29], [-8.95, 3.16, 18.29], [-6.71, 3.16, 20.53], [-8.95, 1.58, 20.53], [-6.71, 0.0, 20.53], [-8.95, 6.3, 22.75], [-6.71, 4.75, 22.76], [-8.95, 3.16, 22.73], [-6.75, 3.17, 25.0], [-8.95, 1.53, 24.9], [-6.73, 0.01, 25.03], [-8.93, 0.22, 27.42], [-6.75, 4.82, 27.24], [-8.98, 3.23, 27.01], [-2.23, 3.11, 7.24], [-4.47, 1.5, 7.22], [-2.23, 6.23, 6.95], [-4.47, 6.32, 9.31], [-2.24, 4.74, 9.37], [-4.47, 3.17, 9.34], [-2.24, 3.16, 11.58], [-4.47, 1.58, 11.58], [-2.24, 0.0, 11.58], [-4.47, 0.0, 13.82], [-2.24, 4.75, 13.82], [-4.47, 3.16, 13.82], [-2.24, 3.16, 16.05], [-4.47, 1.58, 16.05], [-2.24, 0.0, 16.05], [-4.47, 0.0, 18.29], [-2.24, 4.75, 18.29], [-4.47, 3.16, 18.29], [-2.24, 3.16, 20.53], [-4.47, 1.58, 20.53], [-2.24, 0.0, 20.53], [-4.47, 6.31, 22.77], [-2.23, 4.74, 22.77], [-4.47, 3.15, 22.77], [-2.19, 3.15, 25.02], [-4.47, 1.53, 24.98], [-2.23, 0.01, 25.03], [-4.48, -0.01, 27.26], [-2.23, 4.75, 27.16], [-4.51, 3.26, 27.03], [-20.13, 3.11, 7.24], [-22.37, 1.5, 7.22], [-20.13, 6.23, 6.95], [-22.37, 6.32, 9.31], [-20.14, 4.74, 9.37], [-22.37, 3.17, 9.34], [-20.14, 3.16, 11.58], [0.0, 1.58, 11.58], [-20.14, 0.0, 11.58], [-22.37, 0.0, 13.82], [-20.14, 4.75, 13.82], [0.0, 3.16, 13.82], [-20.14, 3.16, 16.05], [0.0, 1.58, 16.05], [-20.14, 0.0, 16.05], [0.0, 0.0, 18.29], [-20.14, 4.75, 18.29], [-22.37, 3.16, 18.29], [-20.14, 3.16, 20.53], [-22.37, 1.58, 20.53], [-20.14, 0.0, 20.53], [-22.36, 6.29, 22.76], [-20.13, 4.74, 22.77], [-22.37, 3.14, 22.76], [-20.16, 3.14, 25.01], [0.01, 1.5, 24.95], [-20.12, 0.01, 25.05], [0.01, 0.07, 27.38], [-20.13, 4.7, 27.12], [0.0, 3.13, 27.14], [-10.99, 0.16, 46.78], [-14.66, 0.17, 46.78], [-12.83, 3.34, 46.78], [-12.82, 5.45, 46.18], [-10.96, 2.29, 45.07], [-14.69, 2.29, 45.05], [-12.82, 5.46, 43.96], [-14.66, 4.42, 43.36], [-10.99, 4.41, 43.35], [-12.81, 1.23, 43.36], [-12.84, 3.36, 40.07], [-10.91, 0.22, 40.07], [-9.1, 3.39, 40.07], [-14.68, 2.33, 39.47], [-12.82, 5.49, 38.38], [-10.95, 2.33, 38.34], [-9.08, 5.49, 37.25], [-10.93, 4.46, 36.65], [-12.85, 1.27, 36.64], [-14.66, 4.43, 36.65], [-9.18, 3.42, 33.06], [-12.69, 3.43, 33.03], [-10.97, 0.35, 33.04], [-10.94, 2.36, 32.16], [-9.01, 5.58, 31.55], [-12.89, 5.55, 31.46], [-10.85, 2.38, 29.82], [-13.32, 1.25, 29.93], [-8.64, 1.3, 29.96], [-10.9, 4.73, 29.8], [-5.39, 3.33, 46.78], [-9.06, 3.33, 46.78], [-7.23, 0.18, 46.78], [-7.23, 2.28, 46.18], [-5.37, 5.45, 45.07], [-9.09, 5.46, 45.05], [-7.23, 2.29, 43.96], [-9.07, 1.26, 43.36], [-5.4, 1.24, 43.35], [-7.22, 4.4, 43.36], [-7.24, 0.19, 40.07], [-5.32, 3.39, 40.07], [-3.5, 0.22, 40.07], [-9.09, 5.49, 39.47], [-7.22, 2.33, 38.38], [-5.35, 5.49, 38.34], [-3.49, 2.33, 37.25], [-5.33, 1.3, 36.65], [-7.26, 4.43, 36.64], [-9.07, 1.27, 36.65], [-3.57, 0.36, 33.39], [-7.17, 0.19, 33.4], [-5.24, 3.35, 33.3], [-5.33, 5.51, 32.76], [-3.49, 2.49, 31.44], [-7.16, 2.41, 31.72], [-5.32, 5.85, 30.62], [-6.99, 4.57, 29.86], [-3.37, 4.84, 29.99], [-4.96, 1.75, 29.11], [-22.17, 0.16, 46.78], [-3.47, 0.17, 46.78], [-1.64, 3.34, 46.78], [-1.64, 5.45, 46.18], [-22.15, 2.29, 45.07], [-3.5, 2.29, 45.05], [-1.64, 5.46, 43.96], [-3.48, 4.42, 43.36], [-22.18, 4.41, 43.35], [-1.63, 1.23, 43.36], [-1.65, 3.36, 40.07], [-22.1, 0.22, 40.07], [-20.28, 3.39, 40.07], [-3.49, 2.33, 39.47], [-1.63, 5.49, 38.38], [-22.13, 2.33, 38.34], [-20.27, 5.49, 37.25], [-22.11, 4.46, 36.65], [-1.66, 1.27, 36.64], [-3.48, 4.43, 36.65], [-20.25, 3.42, 33.36], [-1.65, 3.44, 33.36], [-22.15, 0.4, 33.48], [-22.14, 2.47, 32.78], [-20.23, 5.71, 31.92], [-1.64, 5.68, 31.87], [-22.15, 2.52, 30.54], [-1.56, 1.36, 29.95], [-20.37, 1.39, 29.93], [-22.1, 4.72, 30.2], [-16.58, 3.33, 46.78], [-20.25, 3.33, 46.78], [-18.42, 0.18, 46.78], [-18.42, 2.28, 46.18], [-16.55, 5.45, 45.07], [-20.28, 5.46, 45.05], [-18.42, 2.29, 43.96], [-20.26, 1.26, 43.36], [-16.59, 1.24, 43.35], [-18.41, 4.4, 43.36], [-18.43, 0.19, 40.07], [-16.51, 3.39, 40.07], [-14.69, 0.22, 40.07], [-20.27, 5.49, 39.47], [-18.41, 2.33, 38.38], [-16.54, 5.49, 38.34], [-14.68, 2.33, 37.25], [-16.52, 1.3, 36.65], [-18.44, 4.43, 36.64], [-20.26, 1.27, 36.65], [-14.67, 0.14, 33.42], [-18.28, 0.39, 33.42], [-16.67, 3.35, 33.28], [-16.53, 5.52, 32.78], [-14.72, 2.35, 31.74], [-18.41, 2.51, 31.41], [-16.53, 5.87, 30.64], [-18.51, 4.9, 30.05], [-14.98, 4.48, 29.83], [-17.09, 1.74, 29.05]], "largest_force_eV_per_A": 0.046}, "notes_on_the_results": {"warnings": ["The joined cell has next to no gap in r²SCAN, so the offsets depend on how the states there are filled."]}, "run_times": ["structure search with the learned potential PET-MAD and D3 (270 atoms): 534 s on 16 vCPUs (AMD EPYC).", "r²SCAN+rVV10 potentials and edges of a bulk crystal in our DFT code, 2 runs (3 to 10 atoms): 7 to 10 s each on 16 vCPUs (AMD EPYC, Intel Xeon).", "HSE06 band edges of a bulk crystal in our DFT code, 2 runs (3 to 10 atoms): 9 to 19 s each on 16 vCPUs (AMD EPYC, Intel Xeon).", "r²SCAN+rVV10 relaxation of a slab in our DFT code (270 atoms): 3,099 s on 60 vCPUs (Intel Xeon).", "r²SCAN+rVV10 single point of a slab in our DFT code (270 atoms): 312 s on 60 vCPUs (Intel Xeon).", "r²SCAN+rVV10 relaxation of a slab in our DFT code, 2 runs (120 to 150 atoms): 467 to 1,181 s each on 16 vCPUs (Intel Xeon).", "r²SCAN+rVV10 single point of a slab in our DFT code, 2 runs (120 to 150 atoms): 293 to 370 s each on 16 vCPUs (Intel Xeon)."]}